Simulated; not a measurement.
{"series": "added HX (0.9 per nm², or 1/12 for each (1×1) cell of the unreconstructed face), on hydroxylated wurtzite ZnO(0001), with 5.6 bridging OH per nm²", "what_changes": "the halogen X", "about": "These values are gathered from the members' own records, and the series may have further members that aren't given here. A pair of members is compared in the methods that have both. The methods disagree on it if two put it in opposite orders, each by more than any stated margin, and it's otherwise too close to tell if one is within that margin. Signs are counted likewise. A percentage is null where the mean size is within the margin. Agreement between methods doesn't show that they're right.", "quantities": [{"quantity": "the mean energy of HX(g) → HX(surface, split or whole), in eV", "methods_and_checks": ["r²SCAN+rVV10, on the lowest structures that a search on learned potentials and DFT's relaxations found. A mean or a change counts from the starting surface. RPBE, rev-vdW-DF2 and HSE06 are single points on the r²SCAN+rVV10 structures and lattice, and of those only rev-vdW-DF2 has dispersion. The cell keeps the untreated lattice, so a modified layer can be strained. Energies have no zero-point, thermal or spin–orbit terms, and none is a barrier. These values haven't been checked against measurements."], "members": [{"member": "F", "note": "Back bonds broken in the cell: 7 (7 of them to the starting surface's bridging OH, NHₓ or F). Added atoms that lie beneath a neighbour, other than H on N, O or a halogen: 0. Still whole: 0 of the 1 HF. New bonds among the surface's own atoms: 2 Zn–O. Formed, and still on the surface: 1 H₂O (1 bonded to an atom of the surface).", "r²SCAN+rVV10": -1.78, "RPBE": -1.38, "rev-vdW-DF2": -1.63, "HSE06": -1.66}, {"member": "Cl", "note": "Back bonds broken in the cell: 5 (5 of them to the starting surface's bridging OH, NHₓ or F). Added atoms that lie beneath a neighbour, other than H on N, O or a halogen: 0. Still whole: 0 of the 1 HCl. Formed, and still on the surface: 1 H₂O (1 bonded to an atom of the surface).", "r²SCAN+rVV10": -2.42, "RPBE": -1.86, "rev-vdW-DF2": -2.25, "HSE06": -2.28}], "agreement": {"margin": 0.03, "all methods": {"on_each_member's_sign": {"agree": 2, "disagree": 0}, "on_each_pair's_order": {"agree": 1, "disagree": 0}}, "RPBE against r²SCAN+rVV10": {"on_each_member's_sign": {"agree": 2, "disagree": 0}, "on_each_pair's_order": {"agree": 1, "disagree": 0}, "mean_difference": 0.48, "mean_absolute_difference_as_percent_of_the_mean_size": 22.9, "mean_absolute_difference_in_changes_between_members_as_percent_of_their_mean_size": 25.0}, "rev-vdW-DF2 against r²SCAN+rVV10": {"on_each_member's_sign": {"agree": 2, "disagree": 0}, "on_each_pair's_order": {"agree": 1, "disagree": 0}, "mean_difference": 0.16, "mean_absolute_difference_as_percent_of_the_mean_size": 7.6, "mean_absolute_difference_in_changes_between_members_as_percent_of_their_mean_size": 3.1}, "HSE06 against r²SCAN+rVV10": {"on_each_member's_sign": {"agree": 2, "disagree": 0}, "on_each_pair's_order": {"agree": 1, "disagree": 0}, "mean_difference": 0.13, "mean_absolute_difference_as_percent_of_the_mean_size": 6.2, "mean_absolute_difference_in_changes_between_members_as_percent_of_their_mean_size": 3.1}}}, {"quantity": "the rise of the vacuum level over the slab's inside, in eV", "methods_and_checks": ["r²SCAN+rVV10, on the lowest structures that a search on learned potentials and DFT's relaxations found. A mean or a change counts from the starting surface. RPBE, rev-vdW-DF2 and HSE06 are single points on the r²SCAN+rVV10 structures and lattice, and of those only rev-vdW-DF2 has dispersion. The cell keeps the untreated lattice, so a modified layer can be strained. Energies have no zero-point, thermal or spin–orbit terms, and none is a barrier. These values haven't been checked against measurements. A rebuilt layer's shift of levels depends on the structure that its search ended in, which all the methods share. In 76 such layers a second search moved it by a mean 22% (0.24 eV) in r²SCAN+rVV10, and by up to 2 eV, with a change of sign. It moved 78 plain overlayers' shifts by a mean 4%, and seven of those by 0.05 to 0.5 eV."], "members": [{"member": "F", "r²SCAN+rVV10": 0.98, "RPBE": 0.94, "rev-vdW-DF2": 0.93, "HSE06": 1.05}, {"member": "Cl", "r²SCAN+rVV10": 1.3, "RPBE": 1.25, "rev-vdW-DF2": 1.23, "HSE06": 1.39}], "agreement": {"margin": 0.03, "all methods": {"on_each_member's_sign": {"agree": 2, "disagree": 0}, "on_each_pair's_order": {"agree": 1, "disagree": 0}}, "RPBE against r²SCAN+rVV10": {"on_each_member's_sign": {"agree": 2, "disagree": 0}, "on_each_pair's_order": {"agree": 1, "disagree": 0}, "mean_difference": -0.045, "mean_absolute_difference_as_percent_of_the_mean_size": 3.9, "mean_absolute_difference_in_changes_between_members_as_percent_of_their_mean_size": 3.1}, "rev-vdW-DF2 against r²SCAN+rVV10": {"on_each_member's_sign": {"agree": 2, "disagree": 0}, "on_each_pair's_order": {"agree": 1, "disagree": 0}, "mean_difference": -0.06, "mean_absolute_difference_as_percent_of_the_mean_size": 5.3, "mean_absolute_difference_in_changes_between_members_as_percent_of_their_mean_size": 6.3}, "HSE06 against r²SCAN+rVV10": {"on_each_member's_sign": {"agree": 2, "disagree": 0}, "on_each_pair's_order": {"agree": 1, "disagree": 0}, "mean_difference": 0.08, "mean_absolute_difference_as_percent_of_the_mean_size": 7.0, "mean_absolute_difference_in_changes_between_members_as_percent_of_their_mean_size": 6.2}}}, {"quantity": "the energy to take off H₂O(g), in eV", "methods_and_checks": ["r²SCAN+rVV10. Each value is one local removal from the lowest structure that a search found, with ligands from within 5 Å. What stays behind was only relaxed, so a value is an upper bound, and can jump by several eV between members with the atom that was within reach and how well its hole heals. All the methods share those structures, so their agreement doesn't make such a jump a trend in etching. None has been checked against a measurement. RPBE, rev-vdW-DF2 and HSE06 are single points on the r²SCAN+rVV10 structures and lattice, and of those only rev-vdW-DF2 has dispersion. The cell keeps the untreated lattice, so a modified layer can be strained. Energies have no zero-point, thermal or spin–orbit terms, and none is a barrier."], "members": [{"member": "F", "note": "Bonds cut: 1 Zn–O. It had 2 of its 2 ligands already.", "r²SCAN+rVV10": 1.34, "RPBE": 0.88, "rev-vdW-DF2": 1.25, "HSE06": 1.18}, {"member": "Cl", "note": "Bonds cut: 1 Zn–O and 1 O–H. It had 1 of its 2 ligands, and took 1 from other atoms.", "r²SCAN+rVV10": 1.3, "RPBE": 0.83, "rev-vdW-DF2": 1.22, "HSE06": 1.15}], "agreement": {"margin": 0.03, "all methods": {"on_each_member's_sign": {"agree": 2, "disagree": 0}, "on_each_pair's_order": {"agree": 0, "disagree": 0, "too_close_to_tell": 1}}, "RPBE against r²SCAN+rVV10": {"on_each_member's_sign": {"agree": 2, "disagree": 0}, "on_each_pair's_order": {"agree": 1, "disagree": 0}, "mean_difference": -0.465, "mean_absolute_difference_as_percent_of_the_mean_size": 35.2, "mean_absolute_difference_in_changes_between_members_as_percent_of_their_mean_size": 25.0}, "rev-vdW-DF2 against r²SCAN+rVV10": {"on_each_member's_sign": {"agree": 2, "disagree": 0}, "on_each_pair's_order": {"agree": 0, "disagree": 0, "too_close_to_tell": 1}, "mean_difference": -0.085, "mean_absolute_difference_as_percent_of_the_mean_size": 6.4, "mean_absolute_difference_in_changes_between_members_as_percent_of_their_mean_size": 25.0}, "HSE06 against r²SCAN+rVV10": {"on_each_member's_sign": {"agree": 2, "disagree": 0}, "on_each_pair's_order": {"agree": 0, "disagree": 0, "too_close_to_tell": 1}, "mean_difference": -0.155, "mean_absolute_difference_as_percent_of_the_mean_size": 11.7, "mean_absolute_difference_in_changes_between_members_as_percent_of_their_mean_size": 25.0}}}]}